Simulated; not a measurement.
{"formula": "La3MnAlSe7", "space_group": "P6_3", "property": "Bader charges", "method": {"name": "r²SCAN+rVV10, with Bader's analysis of the density", "program": "our DFT code", "known_error": "In our tests on over 100 crystals, our DFT code's and VASP's mean charges of an element differed by 0.01 e in the median, and by about 0.3 e at most, in perchlorates, where our DFT code's match a calculation with all the electrons."}, "notes": ["Sites are numbered by element in the order of the structure's list, and are given only where an element's atoms differ by 0.05 e or more.", "A Bader charge is not an oxidation state: in a salt it's usually smaller, and in an alloy it also counts how the atoms share the space.", "Our own script averages the atoms' charges, and gives any maximum of the density on a bond between two like atoms of a non-metal or metalloid to those atoms.", "The remaining notes are on the crystal's structure and ground state.", "Without a U, the gap in r²SCAN+rVV10 of a compound with moments on an open d shell can be several times too narrow.", "r²SCAN+rVV10 can choose the wrong magnetic order, or give one to a crystal that really has none."], "values": {"mean_charges_e": {"La": 1.87, "Mn": 1.11, "Al": 2.24, "Se": -1.28}, "charges_of_unlike_sites_e": {"Se1": -1.35, "Se2": -1.21, "Se3": -1.32}, "mean_basin_volumes_Å3": {"La": 21.7, "Mn": 12.0, "Al": 5.8, "Se": 32.1}}, "structure": {"cell": {"a": 10.582, "c": 6.339}, "sites": [["La", "6c", 0.1456, 0.3749, 0], ["Mn", "2a", 0, 0, 0.2841], ["Al", "2b", "1/3", "2/3", 0.4156], ["Se", "2b", "1/3", "2/3", 0.7855], ["Se", "6c", 0.0942, 0.2391, 0.5428], ["Se", "6c", 0.0949, 0.5755, 0.2724]], "relaxed_in": "r²SCAN+rVV10", "starting_structure": "a guess, made by putting other elements into another crystal's structure, and relaxing or resizing it with learned potentials"}, "ground_state": {"method": "r²SCAN+rVV10", "program": "our DFT code", "energy_above_hull_meV_per_atom": 0, "magnetic_order": "antiferromagnetic"}, "run_times": {"this_property": ["Our DFT code, r²SCAN+rVV10 single point with Bader charges (24 atoms, 96 k-points, spin-polarised): 2.2 min on 16 vCPUs (AMD EPYC)."]}}